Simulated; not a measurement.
{"series": "Core-level shifts of the host's atoms around an interstitial guest next to a vacancy of O in α-Al₂O₃", "what_changes": "the guest and the charge, and with them at times the shape or the kind of site", "about": "These values are gathered from the members' own records, and the series may have further members that aren't given here. A pair of members is compared in the methods that have both. The methods disagree on it if two put it in opposite orders, each by more than any stated margin, and it's otherwise too close to tell if one is within that margin. Signs are counted likewise. A percentage is null where the mean size is within the margin. Agreement between methods doesn't show that they're right.", "quantities": [{"quantity": "the Al 2p shift of the defect's own Al, or else of the one whose bonds it changes most, or if our count of bonds finds none, of the one within 5.5 Å that has the largest initial-state shift, against its own site in the perfect crystal (or, if it's on none, the mean of the sites), in eV", "methods_and_checks": ["Each is a ΔSCF shift in VASP, with a whole core hole, on r²SCAN's structure in a cell of 190 sites, and is positive for a higher binding energy. A small v is a vacancy. This method missed its lab check: r²SCAN's shifts of hosts' atoms were a mean 56% off those measured for the same bonds at surfaces, at interfaces and in films, mostly too large at charged defects and too small at neutral ones, and its shifts of guests were 89% off. That of Si–H in silicon had the wrong sign, and no metal's line was checked. In our tests on a few gas molecules, the frozen core of this PAW file for Al put two Al 2p shifts a mean 0.15 eV (12%) off all-electron ΔSCF's in PySCF."], "members": [{"member": "v_O–H_i(+1)", "note": "The Al is on or near a site of its own, 1.9 Å from the nearest part of the defect, and has 5 O at 1.84 to 1.95 Å and 1 H at 1.91 Å. The H fills the vacancy, so this is simply H on that site.", "r²SCAN": 0.52, "HSE06": 0.53, "PBEsol": 0.5}, {"member": "v_O–H_i(-1)", "note": "The Al is on or near a site of its own, 1.4 Å from the nearest part of the defect, and has 1 H at 1.78 Å and 4 O at 1.92 to 2.14 Å.", "r²SCAN": -1.22, "HSE06": -1.12, "PBEsol": -1.11}, {"member": "v_O–H_i(-3)", "note": "The Al is on or near a site of its own, 1.1 Å from the nearest part of the defect, and has 1 H at 1.66 Å, 3 O at 2.00 to 2.59 Å and 4 Al at 2.50 to 2.59 Å.", "r²SCAN": -4.1, "HSE06": -3.98, "PBEsol": -3.77}], "agreement": {"margin": 0.1, "all methods": {"on_each_member's_sign": {"agree": 3, "disagree": 0}, "on_each_pair's_order": {"agree": 3, "disagree": 0}}, "HSE06 against r²SCAN": {"on_each_member's_sign": {"agree": 3, "disagree": 0}, "on_each_pair's_order": {"agree": 3, "disagree": 0}, "mean_difference": 0.0767, "mean_absolute_difference_as_percent_of_the_mean_size": 3.9, "mean_absolute_difference_in_changes_between_members_as_percent_of_their_mean_size": 2.4}, "PBEsol against r²SCAN": {"on_each_member's_sign": {"agree": 3, "disagree": 0}, "on_each_pair's_order": {"agree": 3, "disagree": 0}, "mean_difference": 0.14, "mean_absolute_difference_as_percent_of_the_mean_size": 7.9, "mean_absolute_difference_in_changes_between_members_as_percent_of_their_mean_size": 7.6}}}, {"quantity": "the O 1s shift of any O that is bonded to H, or else of the defect's own O, or else of the one whose bonds it changes most, or if our count of bonds finds none, of the one within 5.5 Å that has the largest initial-state shift, against its own site in the perfect crystal (or, if it's on none, the mean of the sites), in eV", "methods_and_checks": ["Each is a ΔSCF shift in VASP, with a whole core hole, on r²SCAN's structure in a cell of 190 sites, and is positive for a higher binding energy. A small v is a vacancy. This method missed its lab check: r²SCAN's shifts of hosts' atoms were a mean 56% off those measured for the same bonds at surfaces, at interfaces and in films, mostly too large at charged defects and too small at neutral ones, and its shifts of guests were 89% off. That of Si–H in silicon had the wrong sign, and no metal's line was checked."], "members": [{"member": "v_O–H_i(+1)", "note": "The O is on or near a site of its own, 2.5 Å from the nearest part of the defect, and has 4 Al at 1.87 to 1.96 Å. It was chosen for its initial-state shift. The H fills the vacancy, so this is simply H on that site.", "r²SCAN": 0.59, "HSE06": 0.6, "PBEsol": 0.57}, {"member": "v_O–H_i(-1)", "note": "The O is on or near a site of its own, 3.9 Å from the nearest part of the defect, and has 3 Al at 1.79 to 1.89 Å.", "r²SCAN": -1.1, "HSE06": -1.1, "PBEsol": -1.06}, {"member": "v_O–H_i(-3)", "note": "The O is on or near a site of its own, 2.9 Å from the nearest part of the defect, and has 3 Al at 1.75 to 1.84 Å.", "r²SCAN": -2.42, "HSE06": -2.43, "PBEsol": -2.35}], "agreement": {"margin": 0.1, "all methods": {"on_each_member's_sign": {"agree": 3, "disagree": 0}, "on_each_pair's_order": {"agree": 3, "disagree": 0}}, "HSE06 against r²SCAN": {"on_each_member's_sign": {"agree": 3, "disagree": 0}, "on_each_pair's_order": {"agree": 3, "disagree": 0}, "mean_difference": 0.0, "mean_absolute_difference_as_percent_of_the_mean_size": 0.5, "mean_absolute_difference_in_changes_between_members_as_percent_of_their_mean_size": 0.7}, "PBEsol against r²SCAN": {"on_each_member's_sign": {"agree": 3, "disagree": 0}, "on_each_pair's_order": {"agree": 3, "disagree": 0}, "mean_difference": 0.03, "mean_absolute_difference_as_percent_of_the_mean_size": 3.2, "mean_absolute_difference_in_changes_between_members_as_percent_of_their_mean_size": 3.0}}}]}